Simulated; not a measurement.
{"film": "amorphous In–Ga–Zn oxide (In:Ga:Zn = 1:1:2)", "defect": "one added Cl", "series": "Added Cl atoms in amorphous In–Ga–Zn oxide (In:Ga:Zn = 1:1:2), from site to site", "method": "Plane-wave PAW DFT in our DFT code, at the one k-point (¼, ¼, ¼) and at the film's own fixed lattice. r²SCAN found the structures, with the middle of a smooth cutoff at 330 eV in the searches and then at 540 eV. HSE06, DD-PBE0 and HISS are single points at those structures, at 510 eV. DD-PBE0 has 1/ε∞ = 0.28 of exact exchange, by the film's calculated ε∞, and HISS is a double range-separated hybrid. An even number of electrons was relaxed without spin, and then tested for a lower magnetic state in r²SCAN, but not in the hybrids. \"HSE06, relaxed\" is no single point, but has each structure converged again in HSE06. At each charge DFT relaxed starting structures about the site. Where a first round of those gave a form of the wanted sort, with an even number of electrons, a learned potential proposed more. The lowest form of that sort was taken, which needn't be the lowest in the cell. Where hops were searched, it then settled, step by step, into any lower minimum that it reaches with its charge kept, either over less than 0.2 eV or, if that minimum is no hop away, by a way no higher than its lowest hop. The film wasn't annealed about it. Only the ion Cl⁻ was searched, between the film's atoms or in the place of an O that it pushes out. The first starts lay within about 3.5 Å of the chosen O, and were followed wherever they relaxed to. A hop moves the defect by over 1.5 Å, or changes which anions are bonded to each other. It keeps its charge all the way, and in r²SCAN has a barrier back of at least 0.15 eV. Ways on which the charge leaves for a band weren't aimed at, and don't count. A move of under 2.5 Å counts only if the ion both loses a metal and gains one. Changing places with an O was hardly searched. A hop may only cross the void that it's in, and leaving that can take several times as much, so the lowest doesn't show how mobile it is. A hop's barrier is r²SCAN's highest saddle over the start, with no zero-point energy or correction for images. Where it has several, those within 0.1 eV of that one were tested too, and some lower ones, as where its prefactor is large. Its rate adds the waiting time over any of them that lengthens the wait by a quarter or more in some method. An untested one may still be the slowest. A rate is along that one way, and counts no time in any minimum but the start. A hop's end may fall further. A single hop may be undone, so these aren't the activation energies of diffusion. Climbing-image nudged elastic bands (NEBs) ran towards the likeliest neighbouring minima. A saddle was sought at each hump, and any that converged was relaxed down both sides, until saddles, or NEBs with no hump, joined the two ends, or a few rounds had run. The lowest hops found are given, with each sort of end in turn. Rates are from harmonic transition-state theory with quantum modes and no thermal expansion, times Skodje and Truhlar's tunnelling factor for a parabolic barrier. A prefactor is one saddle's rate divided by exp(−barrier/kT), so it includes the zero-point energy, which the barrier leaves out. Every method's rate has r²SCAN's prefactor, in which any other mode within 15 cm⁻¹ of zero counts as 15. The modes are the whole cell's, at the lower cutoff. Structures and charges are r²SCAN's. A way that was still unjoined after a few rounds of NEBs was dropped, unless those put it under every joined hop, in which case more were run. In, Ga and Zn count as bonded to O, F or N within 2.65, 2.35 and 2.5 Å, and to Cl within 0.35 more. Two anions are bonded within 2.1 Å, or 2.3 with Cl. A metal's count of O leaves out an added O₂. Its bond to O is broken or made if it passes that length by 0.15 Å on both sides.", "film's_making": "The film is modelled by 8 cubic, periodic and stoichiometric cells of 162 atoms, with no surface and no hydrogen of their own. A learned potential cooled each from a melt, at 30 K/ps from 1,900 to 700 K, at no pressure. Most compositions were cooled more slowly, but those like this one then tend to crystallise. r²SCAN relaxed the cells to zero pressure, though a cube keeps a shear stress of about 1 GPa, and aged them: it put a vacancy (neutral, and +2) or a proton at each O, or a hydride beside each metal atom, relaxed, undid that and relaxed again, and kept any form that was over 0.04 eV lower with no O–O or metal–metal bond. A wider search can still find lower ones. A sputtered or ALD film isn't made so, and its structure may differ.", "known_errors": "At 14 sites of seven such defects in two compositions, r²SCAN's search was repeated with about twice the starts and paths. Two, of F and Cl in an O's place, found lower starts and hadn't ended. Of the others' 14 lowest barriers, eight stayed within 0.05 eV, and six fell, by 3 to 23%, so a lower hop is often missed. Converged again in cells four times as large, in r²SCAN at the lower cutoff, 13 barriers moved by 0.06 eV (root mean square; 4% of their mean), and one of them by about 20%. Another, which moves 26 atoms, didn't converge there. At the same structures, 94 r²SCAN barriers, none of them O₂'s, differed in VASP by 0.05 eV (root mean square; 4% of their mean), and the oxide ion's by 9%. Against the RPA at the same structures, 131 barriers of F, Cl, N₂ and the oxide ion differed by 8% in r²SCAN, 4% in HSE06, 5% in DD-PBE0 and 14% in HISS (root mean squares, over their mean of 1.3 eV). These defects' prefactors weren't tested, and nor was the harmonic approximation.", "lab_check": "We know of no measured barrier or rate that is surely this defect's, so these values are unchecked.", "cell": {"atoms": "In18 Ga18 Zn36 O90", "side_Å": 12.81, "film's_density_g/cm³": 5.67}, "site": "cell 1, site 73, an O that was chosen at random, apart from its cell's others", "charges": [{"charge": "−1", "start": {"it_is": "a chloride ion", "its_anions": [{"atom": "Cl", "its_metals_(and_how_many_O_each_has)": "Ga at 2.61 Å (4 O), In at 2.62 Å (4 O), In at 2.70 Å (5 O)", "Bader_charge_e": -0.67}]}, "search": "21 relaxations at neighbouring places, 26 NEBs and 14 saddles, some of which may be the same", "hops": [{"hop": "Cl moves to another place", "its_move_Å": 2.61, "its_metals": {"kept": "In", "lost": "InGa", "gained": "GaZn"}, "saddles_on_the_way": 1, "film's_change": {"furthest_move": "O by 2.88 Å", "move_over_0.5_Å": "9 O, 1 Cl, 2 Zn and 1 Ga", "bonds_broken": "3 In–O, 2 Ga–O and 6 Zn–O", "bonds_made": "3 In–O, 1 Ga–O and 3 Zn–O"}, "saddle": {"its_unstable_mode_moves_most": "O", "its_anions": [{"atom": "Cl", "its_metals_(and_how_many_O_each_has)": "In at 2.46 Å (4 O), Zn at 2.74 Å (4 O)", "Bader_charge_e": -0.67}], "moving_O's_metals": "Ga at 1.85 Å (4 O), In at 2.04 Å (6 O)", "atoms_within_3.5_Å_of_the_moving_O_xyz": "O 0.00 0.00 0.00; Ga 1.51 1.04 -0.26; In 0.27 -0.67 1.91; O 1.39 1.46 1.61; In -0.61 2.34 1.15; O 0.63 2.54 -0.93; Zn -2.83 0.89 -0.78; Cl 1.82 -1.42 -2.09; O -1.00 1.03 2.78; O -1.80 0.99 -2.37; O -1.49 -2.06 2.14; O 1.79 -2.23 1.72; Zn -1.29 -3.10 0.59; O 3.15 0.94 -1.06; O -2.31 2.62 -0.03", "imaginary_wavenumber_cm⁻¹": 55}, "end": {"it_is": "a chloride ion", "its_anions": [{"atom": "Cl", "its_metals_(and_how_many_O_each_has)": "Zn at 2.54 Å (4 O), In at 2.62 Å (5 O), Ga at 2.65 Å (4 O)", "Bader_charge_e": -0.69}]}, "end_over_the_start_eV": {"r²SCAN": 0.85, "HSE06": 0.79, "DD-PBE0": 0.78, "HISS": 0.73, "HSE06, relaxed": 0.79}, "barrier_eV": {"r²SCAN": 1.25, "HSE06": 1.16, "DD-PBE0": 1.15, "HISS": 1.07, "HSE06, relaxed": 1.17}, "barrier's_range_across_methods": {"eV": 0.18, "percent_of_their_mean": 15}, "zero-point_change_eV": 0.06, "rates": {"100 °C": {"prefactor_THz": 1.3, "log10_of_the_rate_per_second": {"r²SCAN": -4.7, "HSE06": -3.6, "DD-PBE0": -3.5, "HISS": -2.3, "HSE06, relaxed": -3.7}, "range_in_decades": 2.4}, "250 °C": {"prefactor_THz": 1.8, "log10_of_the_rate_per_second": {"r²SCAN": 0.2, "HSE06": 1.0, "DD-PBE0": 1.1, "HISS": 2.0, "HSE06, relaxed": 1.0}, "range_in_decades": 1.7}, "400 °C": {"prefactor_THz": 2.1, "log10_of_the_rate_per_second": {"r²SCAN": 3.0, "HSE06": 3.6, "DD-PBE0": 3.7, "HISS": 4.3, "HSE06, relaxed": 3.6}, "range_in_decades": 1.3}}, "notes": ["Much of the cell rearranges on the way, so its barrier and prefactor may depend strongly on the cell's size."]}, {"hop": "Cl moves to another place", "its_move_Å": 2.62, "its_metals": {"kept": "In2Ga", "lost": "none", "gained": "Zn"}, "saddles_on_the_way": 1, "film's_change": {"furthest_move": "Cl by 2.62 Å", "move_over_0.5_Å": "1 Cl, 4 O and 2 Zn", "bonds_broken": "1 In–O and 2 Zn–O", "bonds_made": "2 Zn–O"}, "saddle": {"its_unstable_mode_moves_most": "Cl", "its_anions": [{"atom": "Cl", "its_metals_(and_how_many_O_each_has)": "Ga at 2.36 Å (4 O), In at 2.45 Å (4 O), In at 2.61 Å (4 O), Zn at 2.62 Å (4 O)", "Bader_charge_e": -0.65}], "atoms_within_3.5_Å_of_the_moving_Cl_xyz": "Cl 0.00 0.00 0.00; Ga 0.19 2.31 -0.44; In -2.03 -0.49 1.28; In -0.14 -2.57 -0.46; Zn 2.28 -0.13 -1.28; O 1.40 1.57 -1.66; O -0.73 2.43 1.21; O -0.63 -2.30 1.56; O 1.77 -2.05 -1.19; O -2.10 -2.41 -1.06; O -3.26 0.94 0.49", "imaginary_wavenumber_cm⁻¹": 96}, "end": {"it_is": "a chloride ion", "its_anions": [{"atom": "Cl", "its_metals_(and_how_many_O_each_has)": "Ga at 2.53 Å (4 O), In at 2.59 Å (4 O), Zn at 2.61 Å (4 O), In at 2.88 Å (4 O)", "Bader_charge_e": -0.68}]}, "end_over_the_start_eV": {"r²SCAN": 1.08, "HSE06": 1.03, "DD-PBE0": 1.03, "HISS": 1.01, "HSE06, relaxed": 1.01}, "barrier_eV": {"r²SCAN": 1.35, "HSE06": 1.28, "DD-PBE0": 1.27, "HISS": 1.21, "HSE06, relaxed": 1.26}, "barrier's_range_across_methods": {"eV": 0.14, "percent_of_their_mean": 11}, "zero-point_change_eV": 0.04, "rates": {"100 °C": {"prefactor_THz": 4.8, "log10_of_the_rate_per_second": {"r²SCAN": -5.5, "HSE06": -4.7, "DD-PBE0": -4.5, "HISS": -3.7, "HSE06, relaxed": -4.4}, "range_in_decades": 1.9}, "250 °C": {"prefactor_THz": 6.0, "log10_of_the_rate_per_second": {"r²SCAN": -0.2, "HSE06": 0.4, "DD-PBE0": 0.6, "HISS": 1.1, "HSE06, relaxed": 0.6}, "range_in_decades": 1.3}, "400 °C": {"prefactor_THz": 6.7, "log10_of_the_rate_per_second": {"r²SCAN": 2.7, "HSE06": 3.2, "DD-PBE0": 3.3, "HISS": 3.8, "HSE06, relaxed": 3.4}, "range_in_decades": 1.0}}}], "barriers_of_the_other_hops_that_were_found,_in_r²SCAN_at_the_lower_cutoff_eV": [1.69, 2.73]}], "note_on_the_runs": "A run of rough relaxations has up to four, with the time of all and the steps of the longest.", "run_times": ["rough r²SCAN relaxations of a search, in our DFT code, 6 runs (163 atoms): 301 to 1,628 s each on 4 vCPUs (AMD EPYC, Intel Xeon).", "rough r²SCAN bands, with their saddles and descents, in our DFT code, 26 runs (163 atoms): 391 to 4,547 s each on 4 vCPUs (AMD EPYC, AMD EPYC 9755, Intel Xeon).", "r²SCAN saddle search and single point, in our DFT code, 2 runs (163 atoms): 248 to 332 s each on 8 vCPUs (AMD EPYC).", "single points in HSE06, DD-PBE0, HISS, with the search for lower states, in our DFT code, 4 runs (163 atoms): 42 to 73 s each on one H100.", "HSE06 saddle search and single point, in our DFT code, 2 runs (163 atoms): 29 to 32 s each on one H100.", "r²SCAN relaxation and single point, in our DFT code, 2 runs (163 atoms): 236 to 332 s each on 8 vCPUs (Intel Xeon).", "HSE06 relaxation and single point, in our DFT code, 2 runs (163 atoms): 26 s each on one H100.", "the whole cell's rough r²SCAN force constants, by finite differences, in our DFT code, 3 runs (163 atoms): 176 to 218 s each on one H100."]}